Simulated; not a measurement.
{"reaction": "RuOF4 + BH3 → RuH(O)F3 + BH2F", "what": "Exchange of ligands in the gas: F on Ru changes places with H on the B of BH3.", "about": "One reaction of two uncharged molecules in the gas. The first is a precursor for atomic layer or chemical vapour deposition, a fragment of one or the product of its earlier exchanges, and the other a co-reactant, etchant, by-product or radical that it may meet. Such reactions run where doses overlap, and are only analogues of those on a surface. The reaction was listed by rule, so the same pair may react faster in another way, and its molecules may never have been made. Each is taken as a monomer, though some, such as BH3 and many of Al's, dimerise. Formulas show which atoms are joined, and no multiple bonds.", "method": {"program": "PySCF 2.15.1, in Gaussian basis sets with density fitting. Elements beyond Kr have scalar-relativistic core potentials, and lighter ones no relativity.", "search": "The learned potential OrbMol-v2 searched each molecule's shapes, conformers and spins. It sought the path from random guesses with the bonds half made, and by drawing the free molecules together, and followed each saddle down on both sides. Isomers of one complex are taken to interconvert freely.", "structures": "The lowest few forms of each molecule and the lowest path's saddles were relaxed in ωB97X-D3(BJ), in def2-TZVP with def2-SVP on C and H. So were that path's intermediates, and the reactants' complex and the deepest one where the potential binds them by over 34 kJ/mol, in one whole spin. That functional also gave the harmonic vibrations (by finite differences), the dipoles, the Mayer bond orders and the Hirshfeld charges, whose free atoms are spherical, spin-restricted Hartree–Fock ones.", "energies": "Single points on those structures in def2-TZVPD, with no counterpoise correction. ωB97M-V is the main method, and each molecule has the spin that is lowest in it. Open shells are unrestricted, and so is a singlet saddle, pair's complex or molecule with a partly filled d shell, where ωB97X-D3(BJ) finds that lower. Those states were tested for stability only in that functional, from which the others start. The d⁰ molecules of Cr, Ru and Os were tested too, unless a doubt says otherwise, but are taken as open shells only where all four functionals prefer that by 8 kJ/mol or more, since exact exchange favours it. Other singlet molecules are restricted and untested. r²SCAN has no exact exchange, and usually puts barriers too low. Spin–orbit coupling is left out, but for the levels of free O, OH and halogen atoms, which are from separate first-order PBE0 runs in our DFT code.", "CCSD(T)": "On restricted Hartree–Fock orbitals with a frozen core, in def2-TZVPP, plus MP2's change on going to def2-QZVPP. It isn't extrapolated to a complete basis. Transition metals' outer s and p shells, and the d shells of Ga to Br and In to I, are correlated in these valence bases with no counterpoise correction, which overbinds their saddles and complexes (by up to 26 kJ/mol, or 39%, in a few tests in MP2).", "thermal_terms": "Ideal gases at 1 bar, of rigid rotors with unscaled harmonic vibrations, each in one conformer. The entropy of modes under about 100 cm⁻¹ is damped by Grimme's formula. All the methods share these terms."}, "known_errors": ["Against measurements on small molecules, ωB97M-V missed three of our five marks. Its reaction enthalpies are off by 7 kJ/mol on average (8%) in 27 cases with no transition metal, which passed, and by 20 (24%) in 14 with one, which missed. Its 16 rates of abstraction are off threefold on average, which passed. Its 12 other rates are off twentyfold, and their changes between like cases by 106%, which missed. The worst are its only two of transition metals: Ti(NMe2)4 with NH3 is ten million times too slow, for no known reason, and Fe(CO)4 with H2, which changes spin, 20,000 times too fast. Its 20 activation energies are off by 7 kJ/mol (42%), which missed. In that order CCSD(T), which lacks that Ti case, is off by 6%, 16%, elevenfold, eightfold and 21%. Four more cases have no calculated rate. Nearly all the rates are of silanes and germanes, and none is of Mo, W, Ru, Rh or Ir, nor of an exchange between centres, a silylation, an addition to an oxo or a transfer of O.", "In 47 random cases with a rate, most of them small, a separate search from other random starts gave one over ten times higher in 1 (2%), by 300,000 times, and over ten times lower in 2.", "DFT refines only the potential's lowest saddle for a stage, unless that fails. "], "molecules": {"RuOF4": {"spin": "singlet", "other_spins_over_it_kJ_mol": {"triplet": {"ωB97M-V": 39.7, "PW6B95-D3(BJ)": 29.9, "PBE0-D3(BJ)": 22.1, "r²SCAN-D4": 12.0}}, "reacting_bonds": ["Ru–F 1.83 Å, order 0.83"], "charges_e": ["Ru +1.00"], "dipole_D": 2.36, "symmetry_number": 4}, "BH3": {"spin": "singlet", "reacting_bonds": ["B–H 1.20 Å, order 0.98"], "charges_e": ["B +0.18"], "dipole_D": 0.0, "symmetry_number": 6}, "RuH(O)F3": {"spin": "singlet", "reacting_bonds": ["Ru–H 1.56 Å, order 0.89"], "charges_e": ["Ru +0.88"], "dipole_D": 2.66, "symmetry_number": 1}, "BH2F": {"spin": "singlet", "reacting_bonds": ["B–F 1.32 Å, order 1.21"], "charges_e": ["B +0.26"], "dipole_D": 0.79, "symmetry_number": 2}}, "reaction_enthalpy_at_298_K_kJ_mol": {"ωB97M-V": -191.0, "PW6B95-D3(BJ)": -188.1, "PBE0-D3(BJ)": -184.4, "r²SCAN-D4": -162.4, "CCSD(T)": -190.5, "range": "28.6 kJ/mol, 16% of their mean size", "signs": "agree"}, "of_which_zero_point_kJ_mol": 5.1, "reaction_entropy_at_298_K_J_mol_K": 29.8, "ωB97M-V_reaction_free_energy_at_1_bar_kJ_mol": {"100 °C": -202.1, "200 °C": -205.0, "300 °C": -207.6, "400 °C": -210.3}, "paths": [{"whole_spin": "singlet", "tries": 192, "path": "The lowest found, which DFT didn't confirm whole, so it has no rate. A lower one may exist.", "stages": [{"no_saddle_in_DFT": "The potential has one between the reactants' complex and the products' complex. DFT converged no saddle from it.", "electronic_energy_of_the_potentials_saddle_over_the_free_reactants_kJ_mol": {"ωB97M-V": -20.3, "PW6B95-D3(BJ)": -23.8, "PBE0-D3(BJ)": -19.9, "r²SCAN-D4": -29.0, "range": "9.1 kJ/mol, 39% of their mean size", "signs": "agree"}}]}], "doubts": ["Some of these results are doubtful; see the notes after them."], "notes_on_the_results": {"doubts": ["In ωB97X-D3(BJ) RuH(O)F3 has a triplet form at least 104 kJ/mol lower, in which a new H–O bond has formed, so it may not last."]}, "run_times": ["search over shapes, conformers and spins, with the learned potential OrbMol-v2, 4 runs (4 to 6 atoms): 12 to 29 s each on 4 vCPUs (AMD EPYC).", "ωB97X-D3(BJ) relaxations and vibrations, and single points in four functionals, in PySCF, 2 runs (6 atoms): 1,578 to 3,253 s each on 16 vCPUs (AMD EPYC).", "ωB97X-D3(BJ) relaxations and vibrations, and single points in four functionals, in PySCF, 2 runs (4 atoms): 14 to 30 s each on 4 vCPUs (AMD EPYC).", "search for a reaction's path, with the learned potential OrbMol-v2, 2 runs (10 atoms): 255 to 423 s each on 16 vCPUs (AMD EPYC).", "ωB97X-D3(BJ) saddle search and vibrations, and single points in four functionals, in PySCF (10 atoms): 7,237 s on 8 vCPUs (AMD EPYC).", "CCSD(T) in a triple-zeta basis, and MP2 in that and a quadruple-zeta one, in PySCF, 2 runs (6 atoms): 260 to 455 s each on 8 vCPUs (AMD EPYC, Intel Xeon).", "CCSD(T) in a triple-zeta basis, and MP2 in that and a quadruple-zeta one, in PySCF, 2 runs (4 atoms): 5 to 11 s each on 4 vCPUs (AMD EPYC)."]}